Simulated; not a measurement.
{"material": "amorphous Si₅₃La₄₇ oxynitride with 5% N", "family": "silicate, aluminate and oxynitride glasses", "design": {"Al": 0, "Mg": 0, "Sr": 0, "La": 47, "Y": 0, "Sc": 0, "Ta": 0, "Ti": 0, "nitrogen": 5}, "nominal_atomic_percent": {"Si": 19.47, "La": 17.27, "O": 60.1, "N": 3.16}, "method": "One small cell of this glass, which a learned potential quenched from the melt. r²SCAN in the DFT code relaxed the atoms without spin, in a cell whose volume the potential had set, and HSE06 was run on the result. A gap lies between a cell's highest filled and lowest empty levels at Γ, so tail and defect states count. The formation energy is from the elements' crystals and O₂ and N₂ molecules, with no correction. The quench is many orders of magnitude faster than any real melt's, and the glass has no hydrogen or pores, so a deposited film may be denser or lighter. This composition may crystallise, unmix or lose nitrogen when it is really melted.", "check_against_measurements": "None of these values has been checked against measurements.", "atoms_in_the_cell": {"La": 13, "N": 3, "O": 47, "Si": 16}, "shows_crystalline_order": false, "formation_energy_ev_per_atom": -3.172, "r2scan_gap_ev": 4.332, "hse06_gap_ev": 5.421, "relaxation": {"converged": true, "steps": 11, "energy_change_ev": -0.175, "largest_force_left_ev_per_angstrom": 0.042}, "structure_from_the_learned_potential": {"cubic_cell_side_angstrom": 10.491, "positions_angstrom": {"La": [[3.117, 3.671, 4.455], [0.567, 0.204, 9.538], [3.409, 7.561, 9.149], [3.024, 8.973, 2.942], [7.802, 7.965, 4.003], [5.991, 4.488, 8.664], [10.077, 2.767, 6.942], [9.579, 6.917, 8.605], [8.254, 5.213, 1.035], [7.429, 3.905, 4.702], [9.951, 0.502, 3.533], [1.567, 4.428, 0.81], [6.333, 0.839, 2.002]], "N": [[5.577, 5.172, 0.855], [5.384, 6.704, 7.309], [3.674, 0.566, 6.445]], "O": [[6.132, 1.281, 5.577], [3.587, 6.496, 5.212], [5.8, 3.224, 2.894], [0.991, 4.175, 8.694], [1.984, 7.33, 7.328], [3.508, 0.685, 9.263], [5.751, 9.04, 8.5], [7.117, 7.066, 1.966], [9.288, 9.528, 5.344], [3.443, 4.026, 2.195], [0.913, 6.655, 4.962], [2.022, 2.051, 0.352], [7.938, 0.422, 7.258], [7.61, 2.644, 0.683], [6.632, 10.15, 0.185], [9.518, 1.997, 9.253], [1.046, 4.509, 3.572], [9.792, 9.238, 8.021], [4.687, 2.539, 0.472], [3.262, 2.872, 7.794], [8.979, 2.232, 4.707], [9.138, 5.834, 3.516], [9.959, 3.567, 0.946], [3.443, 5.168, 8.982], [6.362, 6.257, 4.797], [5.616, 9.135, 5.871], [1.709, 10.085, 4.709], [2.204, 4.846, 6.511], [8.013, 5.223, 9.194], [1.081, 0.761, 7.249], [2.386, 6.823, 0.825], [10.31, 6.502, 0.483], [4.605, 7.373, 2.591], [0.816, 8.706, 1.965], [5.404, 7.743, 0.107], [5.069, 4.356, 5.901], [1.645, 2.129, 5.206], [7.738, 8.198, 6.87], [3.755, 0.194, 1.348], [9.746, 4.778, 5.759], [1.134, 8.42, 9.809], [7.918, 7.949, 9.719], [4.643, 10.49, 3.867], [7.866, 10.044, 3.092], [5.607, 1.723, 8.072], [9.726, 0.927, 1.11], [7.53, 3.064, 7.014]], "Si": [[1.993, 0.671, 5.888], [6.575, 8.759, 9.944], [2.456, 4.28, 8.066], [4.978, 0.091, 5.415], [8.767, 9.546, 6.848], [6.101, 8.208, 7.148], [5.58, 6.779, 1.478], [5.105, 5.994, 5.785], [3.994, 1.423, 7.891], [9.155, 2.258, 0.347], [2.132, 6.449, 6.016], [4.948, 3.805, 1.607], [6.865, 1.602, 7.011], [10.45, 5.382, 4.398], [0.967, 7.645, 0.763], [3.469, 1.377, 0.317]]}}, "structure_relaxed_by_dft": {"cubic_cell_side_angstrom": 10.491, "positions_angstrom": {"La": [[3.134, 3.564, 4.475], [0.538, 0.221, 9.594], [3.392, 7.607, 9.16], [3.007, 8.865, 2.953], [7.905, 7.946, 3.962], [6.004, 4.545, 8.706], [10.059, 2.772, 6.977], [9.622, 6.991, 8.613], [8.3, 5.19, 1.039], [7.437, 3.938, 4.664], [9.979, 0.547, 3.533], [1.597, 4.432, 0.813], [6.354, 0.811, 2.059]], "N": [[5.611, 5.1, 0.853], [5.358, 6.733, 7.288], [3.648, 0.657, 6.416]], "O": [[6.12, 1.286, 5.552], [3.588, 6.546, 5.169], [5.804, 3.196, 2.934], [0.975, 4.174, 8.67], [2.015, 7.358, 7.311], [3.52, 0.7, 9.254], [5.781, 9.04, 8.509], [7.131, 7.019, 1.96], [9.304, 9.58, 5.342], [3.454, 4.009, 2.23], [0.909, 6.648, 4.972], [2.029, 2.046, 0.362], [7.929, 0.458, 7.247], [7.64, 2.667, 0.732], [6.581, 10.114, 0.235], [9.512, 2.014, 9.256], [1.089, 4.477, 3.588], [9.781, 9.277, 8.006], [4.693, 2.456, 0.564], [3.272, 2.928, 7.84], [8.933, 2.25, 4.63], [9.185, 5.772, 3.498], [10.007, 3.559, 0.927], [3.391, 5.226, 9.006], [6.372, 6.316, 4.794], [5.544, 9.174, 5.897], [1.736, 9.999, 4.766], [2.228, 4.869, 6.497], [8.007, 5.261, 9.156], [1.082, 0.772, 7.282], [2.401, 6.897, 0.862], [10.35, 6.447, 0.485], [4.607, 7.316, 2.553], [0.759, 8.696, 1.974], [5.449, 7.654, 0.065], [5.05, 4.394, 5.86], [1.53, 2.052, 5.16], [7.726, 8.236, 6.832], [3.651, 0.068, 1.301], [9.772, 4.755, 5.764], [1.076, 8.399, 9.802], [7.971, 8.0, 9.749], [4.598, 0.03, 3.852], [7.902, 10.015, 3.08], [5.595, 1.737, 8.051], [9.732, 0.926, 1.096], [7.514, 3.077, 6.998]], "Si": [[1.945, 0.635, 5.9], [6.584, 8.745, 9.96], [2.442, 4.325, 8.059], [4.944, 0.125, 5.393], [8.759, 9.587, 6.831], [6.095, 8.231, 7.133], [5.602, 6.722, 1.465], [5.102, 6.025, 5.753], [3.973, 1.464, 7.89], [9.162, 2.264, 0.356], [2.157, 6.475, 6.004], [4.954, 3.762, 1.644], [6.839, 1.617, 6.983], [10.486, 5.348, 4.405], [0.95, 7.645, 0.77], [3.461, 1.33, 0.338]]}}, "run_times": ["a learned potential's quench at 7 K/ps in LAMMPS, 4 melts to a run, 4 runs (400 to 403 atoms): 3,907 to 4,088 s each on 4 vCPUs (AMD EPYC).", "a learned potential's quench of 6 small cells in LAMMPS (79 atoms): 261 s on 4 vCPUs (AMD EPYC).", "r²SCAN relaxation, 6 runs (79 to 84 atoms): 38 to 123 s each on 16 vCPUs (AMD EPYC, Intel Xeon).", "r²SCAN single point, 6 runs (79 to 84 atoms): 5 to 15 s each on 16 vCPUs (AMD EPYC, Intel Xeon).", "HSE06 single point, 6 runs (79 to 84 atoms): 15 to 47 s each on 16 vCPUs (AMD EPYC, Intel Xeon)."]}